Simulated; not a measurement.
{"property": "how strain changes a point defect's energies", "host": "wurtzite GaN", "formula": "GaN", "defect": "Li on a site of Ga paired with an interstitial Be", "symbol": "Li_Ga–Be_i", "method": "Plane-wave PAW DFT, in a supercell of 300 sites with one k-point at Γ, Gaussian smearing of 0.01 eV and no symmetry, at 0 K and without vibrations, dispersion or spin–orbit coupling. Each charge starts from its own lowest site, structure and spin, which a search of many sites, rebonded shapes and random moves had found in r²SCAN and HSE06, without strain and with an older build. HSE06 relaxed the atoms to 0.005 eV/Å without strain, and to 0.01 at each strain of the series. DD-r²SCAN, r²SCAN and HSEsol each moved the atoms again, without strain. Each method has its own lattice and elastic constants, and its cutoff's middle is 510 eV in HSE06, 570 eV in DD-r²SCAN, 570 eV in r²SCAN and 570 eV in HSEsol. DD-r²SCAN is a dielectric-dependent global hybrid on r²SCAN, whose 18.4% of exact exchange is the inverse of r²SCAN's optical permittivity. G₀W₀ gives only the slope of the host's gap, on r²SCAN's orbitals and lattice and among 6×6×2 k-points, and warned that its gap or screening isn't converged. Each relaxed cell was searched for lower electronic states, with an open shell's net spin held. A strained one starts from the unstrained structure and magnetic order, so another form may come lower under strain. Dipoles come from the stress less the perfect supercell's, averaged over the defect's own symmetry. Charged formation energies have Kumagai and Oba's correction, with r²SCAN's static permittivity and its slope in the strain. Their dipoles take the band edge's own slope, in place of the program's estimated offset.", "known_error": "Against measurements, and as a share of their mean size, HSE06 missed the volumes of 12 dopants in Si, Ge, GaAs and diamond by 20% on average, the pressure shifts of 16 levels in Si, Ge, GaAs and InP by 19%, and the traceless dipoles of 6 defects in Si and diamond by 26%, with every clear sign right. Most of those levels' shifts are largely the band's own. No other host was checked, and so no oxide or nitride.", "definitions": "Strain and stress are positive in tension. The conventional cell's a lies along x and its b in the plane of x and y, and tensors are listed as xx, yy, zz, yz, xz and xy. The elastic dipole is minus the formation energy's slope in the strain, with the atoms' chemical potentials fixed. The relaxation volume is that energy's slope in the pressure, where 1 Å³ is 6.24 meV/GPa. It's the crystal's change of volume at a fixed number of sites. An atom's listed neighbours are only its nearest, and may leave out bonds that are over about a tenth longer. A charged defect's values depend on where its electrons go, and have the Fermi level tied to the valence band's top unless they name the conduction band. Where a strain splits either edge, dipoles and slopes take its mean, while the series takes the highest valence state and the lowest conduction one. Under biaxial strain the crystal is a film on the named plane with a free face, and under uniaxial stress a bar along the named direction with free sides, both by linear elasticity. Slopes are for the printed orientation under each equivalent plane or direction. The series takes at each sign the one that lowers the energy most, as if the defect could turn. The values hold only for the printed form and its copies under the host's symmetry. Any form on an unlike site or along an unlike bond (basal instead of along c, or the reverse) wasn't strained, though it can lie close in energy and have slopes of the other sign.", "notes": ["By the search it can also take the charge 0, at which it wasn't strained.", "r²SCAN has no value for the charge +1, since its spin was shared out differently."], "host_crystal": {"space_group": "P6_3mc", "a_b_c_Å": {"HSE06": [3.185, 3.185, 5.178], "DD-r²SCAN": [3.171, 3.171, 5.157], "r²SCAN": [3.184, 3.184, 5.184], "HSEsol": [3.162, 3.162, 5.143]}, "volume_per_atom_Å3": {"HSE06": 11.37, "DD-r²SCAN": 11.23, "r²SCAN": 11.38, "HSEsol": 11.13}, "bulk_modulus_GPa": {"HSE06": 199, "DD-r²SCAN": 209, "r²SCAN": 196, "HSEsol": 210}, "elastic_constants_in_HSE06_GPa": {"C11": 368, "C12": 134, "C13": 96, "C33": 402, "C44": 101, "C66": 117}, "band_gap_eV": {"HSE06": 3.22, "DD-r²SCAN": 3.81, "r²SCAN": 2.37, "HSEsol": 3.33}, "gap_under_pressure_meV_per_GPa": {"HSE06": 38.6, "DD-r²SCAN": 37.6, "r²SCAN": 35.7, "HSEsol": 36.7, "G₀W₀": 46.2}, "dipole_to_add_per_unit_charge_for_the_conduction_band_in_HSE06_eV": [5.9, 5.9, 11.2, 0.0, 0.0, 0.0]}, "states": [{"charge": 1, "net_spin_μB": 1, "structure_in_HSE06": {"point_group_within_0.04_Å": "m", "in_words": "One Li lies between the sites, with 4 N at 1.91 to 1.99 Å, 1 Be at 1.93 Å and 3 Ga at 2.28 to 2.40 Å. One Be has 3 N at 1.62 to 1.74 Å and 1 Li at 1.93 Å, and lies 0.75 Å from a site of Ga, which in the perfect crystal has 4 neighbours at a mean 1.95 Å. The host's other largest moves are N by 0.32 Å. The largest moments, in μB, are 0.68 on N.", "nearest_atoms_Å": ["Li -0.39 -0.23 -0.85", "Be 0.39 0.23 0.85", "N -0.08 -0.05 2.37", "N -0.11 1.59 -0.11", "N 1.32 -0.89 -0.11", "N -0.19 -0.11 -2.74", "N -2.00 -1.15 -0.34", "Ga -1.87 -1.08 -2.36", "Ga -0.14 1.79 -2.13", "Ga 1.48 -1.01 -2.13"]}, "Bader_charges_and_volumes_in_HSE06": "Li +0.84 e and 2.5 Å³; Be +1.70 e and 1.8 Å³; the perfect host's Ga +1.69 e and 9.1 Å³; the perfect host's N -1.69 e and 13.7 Å³", "elastic_dipole_eV": {"HSE06": [5.3, 2.4, 0.8, 2.1, 3.6, 2.5], "DD-r²SCAN": [5.7, 2.8, 1.1, 2.1, 3.6, 2.5], "HSEsol": [5.3, 2.6, 0.9, 2.0, 3.5, 2.4]}, "relaxation_volume_Å3": {"HSE06": 2.3, "DD-r²SCAN": 2.5, "HSEsol": 2.2}, "relaxation_volume_with_the_Fermi_level_at_the_conduction_band_Å3": {"HSE06": 8.5, "DD-r²SCAN": 8.5, "HSEsol": 8.1}, "slopes_of_the_formation_energy": {"meV_per_%_of_biaxial_strain": {"(0 0 1)": {"HSE06": -73, "DD-r²SCAN": -80, "HSEsol": -75}}, "meV_per_%_of_strain_under_uniaxial_stress": {"[1 0 0], [1 1 0]": {"HSE06": -44, "DD-r²SCAN": -46, "HSEsol": -43}, "[0 1 0]": {"HSE06": 14, "DD-r²SCAN": 12, "HSEsol": 11}}}}], "agreement_of_the_methods": "Each of the defect's volumes and slopes has 3 methods. Of the 5 that aren't close to zero, they agree on every sign, and their range is a median 9% of the largest size.", "series_in_HSE06": {"hydrostatic_pressure": {"volume_change_%": [-1.5, 0.0, 1.5], "pressure_GPa": [3.09, 0.0, -2.88], "band_gap_eV": [3.341, 3.225, 3.11], "charge_+1": {"change_in_formation_energy_meV": [40, 0, -43], "the_same_at_the_conduction_band_meV": [156, 0, -158], "mean_distance_from_Li_to_its_4_nearest_N_Å": [1.936, 1.949, 1.962], "mean_distance_from_Be_to_its_3_nearest_N_Å": [1.692, 1.702, 1.711]}}, "biaxial_strain_on_(0 0 1)": {"strain_%": [-2.0, -1.0, 0.0, 1.0, 2.0], "stress_GPa": [-9.77, -4.71, 0.0, 4.37, 8.4], "volume_change_per_unit_strain": 1.52, "band_gap_eV": [3.321, 3.282, 3.225, 3.094, 2.944], "rise_of_the_valence_top_beyond_its_mean_slope_meV": [15, 4, 0, 62, 137], "charge_+1": {"change_in_formation_energy_meV": [134, 70, 0, -17, -32], "the_same_at_the_conduction_band_meV": [230, 127, 0, -148, -313], "mean_distance_from_Li_to_its_4_nearest_N_Å": [1.915, 1.932, 1.949, 1.967, 1.985], "mean_distance_from_Be_to_its_3_nearest_N_Å": [1.689, 1.695, 1.702, 1.708, 1.715]}}, "uniaxial_stress_along_[1 0 0]_unless_another_is_named": {"strain_%": [-1.0, 0.0, 1.0], "stress_GPa": [-3.15, 0.0, 3.02], "volume_change_per_unit_strain": 0.52, "band_gap_eV": [3.206, 3.225, 3.166], "rise_of_the_valence_top_beyond_its_mean_slope_meV": [39, 0, 36], "charge_+1": {"direction": ["[0 1 0]", null, "[1 0 0]"], "change_in_formation_energy_meV": [24, 0, -14], "the_same_at_the_conduction_band_meV": [6, 0, -73], "mean_distance_from_Li_to_its_4_nearest_N_Å": [1.948, 1.949, 1.958], "mean_distance_from_Be_to_its_3_nearest_N_Å": [1.696, 1.702, 1.702]}}}, "run_times": ["HSE06 relaxation and search for lower states of the perfect supercell, in the DFT code (300 atoms): 44 s on one H100.", "HSE06 relaxation and search for lower states, in the DFT code (301 atoms): 53 s on one H100.", "HSE06 relaxations and searches for lower states under strain of the perfect supercell, in the DFT code, 4 runs (300 atoms): 83 to 145 s each on one H200.", "HSE06 relaxations and searches for lower states under strain, in the DFT code (301 atoms): 358 s on one H100.", "DD-r²SCAN relaxation and search for lower states of the perfect supercell, in the DFT code (300 atoms): 58 s on one H200.", "DD-r²SCAN relaxation and search for lower states, in the DFT code (301 atoms): 66 s on one H100.", "r²SCAN relaxation and search for lower states of the perfect supercell, in the DFT code (300 atoms): 103 s on 32 vCPUs (AMD EPYC).", "r²SCAN relaxation and search for lower states, in the DFT code (301 atoms): 415 s on 32 vCPUs (Intel Xeon 6975P-C).", "HSEsol relaxation and search for lower states of the perfect supercell, in the DFT code (300 atoms): 53 s on one H200.", "HSEsol relaxation and search for lower states, in the DFT code (301 atoms): 88 s on one H100."]}